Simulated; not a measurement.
{"material": "P6₃/mmc WSe₂(0001) on F-43m ZnSe(110)", "family": "junctions of semiconductors and insulators", "design": {"substrate": "ZnSe", "film": "WSe2", "fit": 1}, "method": "One abrupt interface between two stoichiometric slabs in vacuum, at 0 K, with the film strained to the substrate. Indices are on the axes of each space group's standard setting. Each crystal was relaxed beforehand in r²SCAN+rVV10 in VASP. The learned potential PET-MAD ranked its faces and endings, and with D3 chose the arrangement, and but for magnetic metals and some other magnets set the film's thinning and inner displacements and each slab's far face, which DFT holds as they are. r²SCAN+rVV10 in our DFT code (PAW, 480 eV, dipole correction) relaxed up to 6 Å on each side of the interface, and the same atoms of each slab alone, for up to three pairs of endings. The values are those of the pair with the highest work of separation less the cost of its two cuts, which is the potential's less what the bare slabs gain in DFT. Band edges are those of the unstrained bulk crystals in HSE06, plus any spin–orbit shift from r²SCAN in VASP, lined up by the atoms' potentials in each slab's middle, and followed to the interface along any field there.", "check_against_measurements": {"summary": "The valence offsets were compared with published measurements on 103 pairs, whatever face was measured, and the conduction offsets on 40, many of them derived from measured gaps. They were 0.91 and 0.93 eV off (root mean square). Half of the valence offsets were within 0.38 eV, but 19 missed by over 1 eV, and the worst by 3.9 eV. Sorted afterwards, those with a face that is said to be made neutral by a partly filled plane, or with a warning of a field, did no better than predicting no change, and those with a gap of over 6 eV were about 1.2 eV off. The work and the dipole are unchecked. About a fifth of the library was added after this comparison: most of its magnets, ordered alloys and semimetals, every crystal of over 24 atoms, and those with Pr, Nd or a noble gas.", "properties": {"valence offset": {"bar": "missed, with a mean error in a change of 0.92 eV, against a bar of 0.35 and 1.76 for predicting no change", "least_change_taken_as_resolved": "0.95 eV"}, "conduction offset": {"bar": "missed, with a mean error in a change of 0.70 eV, against a bar of 0.35 and 1.42 for predicting no change", "least_change_taken_as_resolved": "0.95 eV"}}}, "known_limit": "Our DFT code often warns that a k-mesh, which is shifted off Γ, lacks the crystal's symmetry. For 107 bulk crystals with that warning, the HSE06 gaps were within 0.1 eV of VASP's. Its effect on the slabs is untested.", "warnings": ["Nothing tests how far the two crystals would react in time, or whether this interface could be grown. Other faces, endings or oxygen contents can give very different values."], "caution": "Some of these results are doubtful; see the notes after them.", "substrate": {"formula": "ZnSe", "space_group": "F-43m", "lattice_lengths_A": [5.645, 5.645, 5.645], "face": "(110)", "cells_in_the_ending": 1, "outer_planes_before_relaxing": "ZnSe, ZnSe at 2.0 Å", "on_the_relaxed_bare_face": "each element's outermost atom lies at a depth of 0.0 Å for Se and 0.6 Å for Zn", "hse06_gap_eV": 2.34, "r2scan_rvv10_gap_without_spin_orbit_coupling_eV": 1.87, "spin_orbit_coupling_included": true, "bare_ionisation_energy_eV": 6.18, "bare_electron_affinity_eV": 3.84}, "film": {"formula": "WSe2", "space_group": "P6_3/mmc", "lattice_lengths_A": [3.299, 3.299, 13.083], "face": "(0001)", "cells_in_the_ending": 1, "outer_planes_before_relaxing": "Se, W at 1.7 Å", "on_the_relaxed_bare_face": "each element's outermost atom lies at a depth of 0.0 Å for Se and 1.7 Å for W", "note": "The lattice lengths are the unstrained crystal's, and the bare levels the strained film's.", "hse06_gap_eV": 1.42, "r2scan_rvv10_gap_without_spin_orbit_coupling_eV": 1.12, "spin_orbit_coupling_included": true, "bare_ionisation_energy_eV": 5.0, "bare_electron_affinity_eV": 3.59}, "fit": "10 cells of WSe₂(0001) on 4 of ZnSe(110), with [1-100] along [001], in 90.1 Å² and 200 atoms; the film is strained by −1.2% and −3.2% in the plane and +1.5% along its normal", "values": {"valence_offset_eV": 1.13, "conduction_offset_eV": 0.2, "work_of_separation_J_per_m2": 0.25, "shortest_distance_across_A": 3.52, "interface_dipole_eV": -0.05, "alignment": "staggered (type II), with the lower conduction edge in ZnSe and the higher valence edge in WSe₂"}, "standard_errors": {}, "definitions": {"valence_offset_eV": "The film's valence edge less the substrate's.", "conduction_offset_eV": "The film's conduction edge less the substrate's.", "work_of_separation_J_per_m2": "The energy to part the interface into two relaxed slabs, with the film still strained.", "shortest_distance_across_A": "The shortest distance between an atom of the substrate and one of the film.", "interface_dipole_eV": "How far joining raises the film's levels against the substrate's, from where a common vacuum level puts them."}, "search": ["the learned potential PET-MAD, with D3's dispersion, relaxed 32 placings, and has a work of separation of 0.30 J/m² for this one", "ZnSe ends, before relaxing and in one cell of its face, in ZnSe, ZnSe at 2.0 Å", "WSe₂ ends, before relaxing and in one cell of its face, in Se, W at 1.7 Å"], "other_endings": [], "bonding": "shortest distance across 3.52 Å (Se–Se, the film's atom first); contacts within 1.17 times their covalent radii and 0.7 Å of both atoms' shortest: none", "structure": {"cell_A": [[0.0, 5.645, 0.0], [-15.966, 0.0, 0.0], [0.0, 0.0, 60.48]], "symbols": "Zn Se Zn Se Zn Se Zn Se Zn Se Zn Se Zn Se Zn Se Zn Se Zn Se Zn Se Zn Se Zn Se Zn Se Zn Se Zn Se Zn Se Zn Se Zn Se Zn Se Zn Se Zn Se Zn Se Zn Se Zn Se Zn Se Zn Se Zn Se Zn Se Zn Se Zn Se Zn Se Zn Se Zn Se Zn Se Zn Se Zn Se Zn Se Zn Se Zn Se Se W Se Se W Se Se W Se Se W Se Se W Se Se W Se Se W Se Se W Se Se W Se Se W Se Se W Se Se W Se Se W Se Se W Se Se W Se Se W Se Se W Se Se W Se Se W Se Se W Se Se W Se Se W Se Se W Se Se W Se Se W Se Se W Se Se W Se Se W Se Se W Se Se W Se Se W Se Se W Se Se W Se Se W Se Se W Se Se W Se Se W Se Se W Se Se W Se Se W Se", "substrate_atoms": 80, "positions_from_the_learned_potential_A": [[-9.98, 3.24, 8.46], [-7.99, 4.36, 7.83], [-11.97, 5.63, 9.89], [-9.98, 1.41, 10.0], [-9.98, 2.83, 11.99], [-11.97, 4.25, 11.95], [-11.97, 0.0, 13.96], [-9.98, 1.41, 13.96], [-9.98, 2.82, 15.96], [-11.97, 4.23, 15.96], [-11.97, 0.0, 17.95], [-9.98, 1.41, 17.95], [-9.98, 2.82, 19.95], [-11.97, 4.23, 19.95], [-11.97, 0.01, 21.92], [-9.98, 1.43, 21.96], [-9.98, 2.82, 24.0], [-11.98, 4.24, 23.93], [-11.96, 0.39, 25.5], [-9.97, 1.55, 26.06], [-5.99, 3.24, 8.46], [-3.99, 4.36, 7.83], [-7.98, 5.63, 9.89], [-5.99, 1.41, 10.0], [-5.99, 2.83, 11.99], [-7.98, 4.25, 11.95], [-7.98, 0.0, 13.96], [-5.99, 1.41, 13.96], [-5.99, 2.82, 15.96], [-7.98, 4.23, 15.96], [-7.98, 0.0, 17.95], [-5.99, 1.41, 17.95], [-5.99, 2.82, 19.95], [-7.98, 4.23, 19.95], [-7.98, 0.01, 21.92], [-5.99, 1.43, 21.96], [-5.99, 2.83, 23.99], [-7.98, 4.24, 23.93], [-7.97, 0.41, 25.48], [-5.98, 1.56, 26.06], [-2.0, 3.24, 8.46], [-0.0, 4.36, 7.83], [-3.99, 5.63, 9.89], [-2.0, 1.41, 10.0], [-1.99, 2.83, 11.99], [-3.99, 4.25, 11.95], [-3.99, 0.0, 13.96], [-2.0, 1.41, 13.96], [-2.0, 2.82, 15.96], [-3.99, 4.23, 15.96], [-3.99, 0.0, 17.95], [-2.0, 1.41, 17.95], [-2.0, 2.82, 19.95], [-3.99, 4.23, 19.95], [-3.99, 0.02, 21.92], [-1.99, 1.43, 21.96], [-1.99, 2.82, 23.99], [-3.99, 4.24, 23.93], [-3.99, 0.41, 25.48], [-2.0, 1.55, 26.06], [-13.97, 3.24, 8.46], [-11.98, 4.36, 7.83], [-15.96, 5.63, 9.89], [-13.97, 1.41, 10.0], [-13.97, 2.83, 11.99], [-15.97, 4.25, 11.95], [0.0, 0.0, 13.96], [-13.97, 1.41, 13.96], [-13.97, 2.82, 15.96], [0.0, 4.23, 15.96], [0.0, 0.0, 17.95], [-13.97, 1.41, 17.95], [-13.97, 2.82, 19.95], [0.0, 4.23, 19.95], [-15.96, 0.01, 21.92], [-13.97, 1.43, 21.96], [-13.97, 2.81, 24.0], [-15.96, 4.24, 23.93], [-0.0, 0.4, 25.49], [-13.97, 1.53, 26.07], [-1.05, 5.12, 52.65], [-15.42, 4.17, 50.96], [-1.05, 5.12, 49.27], [-15.42, 4.17, 45.95], [-1.05, 5.12, 44.26], [-15.42, 4.17, 42.57], [-1.06, 5.11, 39.31], [-15.43, 4.16, 37.62], [-1.06, 5.11, 35.93], [-15.43, 0.35, 32.69], [-1.06, 1.3, 31.01], [-15.44, 0.35, 29.31], [-4.24, 5.12, 52.65], [-2.64, 4.17, 50.96], [-4.24, 5.12, 49.27], [-2.65, 4.17, 45.95], [-4.25, 5.12, 44.26], [-2.65, 4.17, 42.57], [-4.25, 5.11, 39.31], [-2.65, 4.16, 37.62], [-4.25, 5.11, 35.93], [-2.65, 0.35, 32.7], [-4.26, 1.29, 31.02], [-2.67, 0.34, 29.33], [-2.64, 2.29, 52.65], [-1.05, 1.35, 50.96], [-2.64, 2.3, 49.27], [-1.05, 1.35, 45.95], [-2.65, 2.3, 44.26], [-1.05, 1.35, 42.57], [-2.65, 2.29, 39.31], [-1.06, 1.34, 37.62], [-2.65, 2.29, 35.93], [-1.06, 3.17, 32.69], [-2.66, 4.11, 31.02], [-1.06, 3.17, 29.31], [-7.43, 5.12, 52.65], [-5.84, 4.17, 50.96], [-7.43, 5.12, 49.27], [-5.84, 4.17, 45.95], [-7.44, 5.12, 44.26], [-5.84, 4.17, 42.57], [-7.44, 5.11, 39.31], [-5.85, 4.16, 37.62], [-7.44, 5.11, 35.93], [-5.85, 0.34, 32.7], [-7.45, 1.3, 31.02], [-5.85, 0.34, 29.33], [-5.83, 2.29, 52.65], [-4.24, 1.35, 50.96], [-5.84, 2.3, 49.27], [-4.25, 1.35, 45.95], [-5.84, 2.3, 44.26], [-4.25, 1.35, 42.57], [-5.85, 2.29, 39.31], [-4.25, 1.34, 37.62], [-5.85, 2.29, 35.93], [-4.26, 3.17, 32.71], [-5.85, 4.11, 31.02], [-4.25, 3.16, 29.32], [-10.62, 5.12, 52.65], [-9.03, 4.17, 50.96], [-10.63, 5.12, 49.27], [-9.04, 4.17, 45.95], [-10.63, 5.12, 44.26], [-9.04, 4.17, 42.57], [-10.64, 5.11, 39.31], [-9.04, 4.16, 37.62], [-10.64, 5.11, 35.93], [-9.05, 0.35, 32.69], [-10.64, 1.3, 31.0], [-9.03, 0.34, 29.32], [-9.03, 2.29, 52.65], [-7.43, 1.35, 50.96], [-9.03, 2.3, 49.27], [-7.44, 1.35, 45.95], [-9.04, 2.3, 44.26], [-7.44, 1.35, 42.57], [-9.04, 2.29, 39.31], [-7.44, 1.34, 37.62], [-9.04, 2.29, 35.93], [-7.45, 3.17, 32.7], [-9.04, 4.12, 31.01], [-7.44, 3.17, 29.32], [-13.82, 5.12, 52.65], [-12.22, 4.17, 50.96], [-13.82, 5.12, 49.27], [-12.23, 4.17, 45.95], [-13.83, 5.12, 44.26], [-12.23, 4.17, 42.57], [-13.83, 5.11, 39.31], [-12.23, 4.16, 37.62], [-13.83, 5.11, 35.93], [-12.24, 0.36, 32.68], [-13.84, 1.3, 30.99], [-12.23, 0.35, 29.3], [-12.22, 2.29, 52.65], [-10.63, 1.35, 50.96], [-12.22, 2.3, 49.27], [-10.63, 1.35, 45.95], [-12.23, 2.3, 44.26], [-10.63, 1.35, 42.57], [-12.23, 2.29, 39.31], [-10.64, 1.34, 37.62], [-12.23, 2.29, 35.93], [-10.65, 3.17, 32.69], [-12.24, 4.13, 31.0], [-10.64, 3.18, 29.31], [-15.41, 2.29, 52.65], [-13.82, 1.35, 50.96], [-15.42, 2.3, 49.27], [-13.83, 1.35, 45.95], [-15.42, 2.3, 44.26], [-13.83, 1.35, 42.57], [-15.43, 2.29, 39.31], [-13.83, 1.34, 37.62], [-15.43, 2.29, 35.93], [-13.83, 3.17, 32.68], [-15.43, 4.12, 31.01], [-13.83, 3.18, 29.31]], "relaxed_positions_A": [[-9.98, 3.24, 8.46], [-7.99, 4.36, 7.83], [-11.97, 5.63, 9.89], [-9.98, 1.41, 10.0], [-9.98, 2.83, 11.99], [-11.97, 4.25, 11.95], [-11.97, 0.0, 13.96], [-9.98, 1.41, 13.96], [-9.98, 2.82, 15.96], [-11.97, 4.23, 15.96], [-11.97, 0.0, 17.95], [-9.98, 1.41, 17.95], [-9.98, 2.82, 19.95], [-11.97, 4.23, 19.95], [-11.98, 0.02, 21.92], [-9.98, 1.43, 21.96], [-9.98, 2.82, 24.01], [-11.98, 4.24, 23.92], [-11.97, 0.4, 25.48], [-9.98, 1.55, 26.07], [-5.99, 3.24, 8.46], [-3.99, 4.36, 7.83], [-7.98, 5.63, 9.89], [-5.99, 1.41, 10.0], [-5.99, 2.83, 11.99], [-7.98, 4.25, 11.95], [-7.98, 0.0, 13.96], [-5.99, 1.41, 13.96], [-5.99, 2.82, 15.96], [-7.98, 4.23, 15.96], [-7.98, 0.0, 17.95], [-5.99, 1.41, 17.95], [-5.99, 2.82, 19.95], [-7.98, 4.23, 19.95], [-7.98, 0.02, 21.92], [-5.99, 1.43, 21.96], [-5.99, 2.82, 24.0], [-7.98, 4.24, 23.92], [-7.98, 0.41, 25.47], [-5.99, 1.56, 26.07], [-2.0, 3.24, 8.46], [-0.0, 4.36, 7.83], [-3.99, 5.63, 9.89], [-2.0, 1.41, 10.0], [-1.99, 2.83, 11.99], [-3.99, 4.25, 11.95], [-3.99, 0.0, 13.96], [-2.0, 1.41, 13.96], [-2.0, 2.82, 15.96], [-3.99, 4.23, 15.96], [-3.99, 0.0, 17.95], [-2.0, 1.41, 17.95], [-2.0, 2.82, 19.95], [-3.99, 4.23, 19.95], [-3.99, 0.02, 21.92], [-1.99, 1.43, 21.96], [-1.99, 2.82, 24.01], [-3.99, 4.24, 23.92], [-3.99, 0.41, 25.47], [-2.0, 1.55, 26.07], [-13.97, 3.24, 8.46], [-11.98, 4.36, 7.83], [-15.96, 5.63, 9.89], [-13.97, 1.41, 10.0], [-13.97, 2.83, 11.99], [-15.97, 4.25, 11.95], [0.0, 0.0, 13.96], [-13.97, 1.41, 13.96], [-13.97, 2.82, 15.96], [0.0, 4.23, 15.96], [0.0, 0.0, 17.95], [-13.97, 1.41, 17.95], [-13.97, 2.82, 19.95], [0.0, 4.23, 19.95], [-15.96, 0.02, 21.92], [-13.97, 1.43, 21.96], [-13.97, 2.81, 24.02], [-15.96, 4.24, 23.92], [-0.0, 0.4, 25.48], [-13.97, 1.53, 26.07], [-1.05, 5.03, 52.83], [-15.42, 4.09, 51.13], [-1.05, 5.04, 49.44], [-15.43, 4.09, 46.12], [-1.06, 5.04, 44.43], [-15.43, 4.09, 42.74], [-1.06, 5.03, 39.48], [-15.43, 4.08, 37.79], [-1.06, 5.03, 36.1], [-15.43, 0.34, 32.71], [-1.06, 1.29, 31.02], [-15.44, 0.34, 29.32], [-4.24, 5.03, 52.83], [-2.65, 4.09, 51.13], [-4.24, 5.04, 49.44], [-2.65, 4.09, 46.12], [-4.25, 5.04, 44.43], [-2.65, 4.09, 42.74], [-4.25, 5.03, 39.48], [-2.66, 4.08, 37.79], [-4.25, 5.03, 36.1], [-2.65, 0.34, 32.72], [-4.26, 1.28, 31.04], [-2.67, 0.32, 29.35], [-2.65, 2.21, 52.83], [-1.05, 1.26, 51.13], [-2.65, 2.21, 49.44], [-1.06, 1.27, 46.12], [-2.65, 2.21, 44.43], [-1.06, 1.27, 42.74], [-2.66, 2.2, 39.48], [-1.06, 1.26, 37.79], [-2.66, 2.2, 36.1], [-1.06, 3.16, 32.72], [-2.66, 4.1, 31.04], [-1.06, 3.17, 29.33], [-7.43, 5.03, 52.83], [-5.84, 4.09, 51.13], [-7.44, 5.04, 49.44], [-5.85, 4.09, 46.12], [-7.44, 5.04, 44.43], [-5.85, 4.09, 42.74], [-7.45, 5.03, 39.48], [-5.85, 4.08, 37.79], [-7.45, 5.03, 36.1], [-5.85, 0.33, 32.73], [-7.45, 1.28, 31.03], [-5.85, 0.32, 29.36], [-5.84, 2.21, 52.83], [-4.24, 1.26, 51.13], [-5.84, 2.21, 49.44], [-4.25, 1.27, 46.12], [-5.85, 2.21, 44.43], [-4.25, 1.27, 42.74], [-5.85, 2.2, 39.48], [-4.25, 1.26, 37.79], [-5.85, 2.2, 36.1], [-4.25, 3.15, 32.73], [-5.85, 4.1, 31.04], [-4.26, 3.15, 29.34], [-10.63, 5.03, 52.83], [-9.03, 4.09, 51.13], [-10.63, 5.04, 49.44], [-9.04, 4.09, 46.12], [-10.64, 5.04, 44.43], [-9.04, 4.09, 42.74], [-10.64, 5.03, 39.48], [-9.04, 4.08, 37.79], [-10.64, 5.03, 36.1], [-9.05, 0.34, 32.72], [-10.64, 1.29, 31.01], [-9.03, 0.33, 29.34], [-9.03, 2.21, 52.83], [-7.44, 1.26, 51.13], [-9.03, 2.21, 49.44], [-7.44, 1.27, 46.12], [-9.04, 2.21, 44.43], [-7.44, 1.27, 42.74], [-9.04, 2.2, 39.48], [-7.45, 1.26, 37.79], [-9.04, 2.2, 36.1], [-7.45, 3.15, 32.73], [-9.04, 4.1, 31.03], [-7.45, 3.16, 29.34], [-13.82, 5.03, 52.83], [-12.23, 4.09, 51.13], [-13.82, 5.04, 49.44], [-12.23, 4.09, 46.12], [-13.83, 5.04, 44.43], [-12.23, 4.09, 42.74], [-13.83, 5.03, 39.48], [-12.24, 4.08, 37.79], [-13.83, 5.03, 36.1], [-12.24, 0.35, 32.7], [-13.84, 1.29, 31.0], [-12.23, 0.34, 29.32], [-12.22, 2.21, 52.83], [-10.63, 1.26, 51.13], [-12.23, 2.21, 49.44], [-10.64, 1.27, 46.12], [-12.23, 2.21, 44.43], [-10.64, 1.27, 42.74], [-12.24, 2.2, 39.48], [-10.64, 1.26, 37.79], [-12.24, 2.2, 36.1], [-10.65, 3.16, 32.71], [-12.24, 4.11, 31.02], [-10.64, 3.17, 29.33], [-15.42, 2.21, 52.83], [-13.82, 1.26, 51.13], [-15.42, 2.21, 49.44], [-13.83, 1.27, 46.12], [-15.43, 2.21, 44.43], [-13.83, 1.27, 42.74], [-15.43, 2.2, 39.48], [-13.83, 1.26, 37.79], [-15.43, 2.2, 36.1], [-13.83, 3.16, 32.71], [-15.43, 4.11, 31.02], [-13.84, 3.18, 29.33]], "largest_force_eV_per_A": 0.009}, "notes_on_the_results": {"warnings": ["The joined cell has rearranged, moving an atom of Se in WSe₂ by 1.9 Å, and another search could end elsewhere.", "Alone, the slab of WSe₂ has rearranged, moving an atom of Se by 1.9 Å, much as in the joined cell. Its bare levels are that slab's, and the work is measured against it."]}, "run_times": ["structure search with the learned potential PET-MAD and D3 (200 atoms): 250 s on 16 vCPUs (AMD EPYC).", "r²SCAN+rVV10 potentials and edges of a bulk crystal in our DFT code, 2 runs (2 to 6 atoms): 5 to 6 s each on 16 vCPUs (AMD EPYC, Intel Xeon).", "HSE06 band edges of a bulk crystal in our DFT code, 2 runs (2 to 6 atoms): 6 to 15 s each on 16 vCPUs (AMD EPYC).", "r²SCAN+rVV10 relaxation of a slab in our DFT code, 3 runs (80 to 200 atoms): 79 to 2,450 s each on 16 vCPUs (AMD EPYC, Intel Xeon).", "r²SCAN+rVV10 single point of a slab in our DFT code, 3 runs (80 to 200 atoms): 67 to 665 s each on 16 vCPUs (AMD EPYC, Intel Xeon)."]}